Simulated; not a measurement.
{"formula": "Nb10Ge6N", "space_group": "P-31m", "property": "Bader charges", "method": {"name": "r²SCAN, with Bader's analysis of the density", "program": "our DFT code", "known_error": "In our tests on over 100 crystals, our DFT code's and VASP's mean charges of an element differed by 0.01 e in the median, and by about 0.3 e at most, in perchlorates, where our DFT code's match a calculation with all the electrons."}, "notes": ["Sites are numbered by element in the order of the structure's list, and are given only where an element's atoms differ by 0.05 e or more.", "A Bader charge is not an oxidation state: in a salt it's usually smaller, and in an alloy it also counts how the atoms share the space.", "Our own script averages the atoms' charges, and gives any maximum of the density on a bond between two like atoms of a non-metal or metalloid to those atoms.", "Electrons between the atoms, as in an electride, count as an atom's unless the density has a maximum there."], "structure": {"cell": {"a": 7.668, "c": 5.297}, "sites": [["Nb", "2c", "1/3", "2/3", 0], ["Nb", "2d", "1/3", "2/3", 0.5], ["Nb", "6k", 0.2379, 0, 0.2402], ["Ge", "6k", 0.3992, 0, 0.743], ["N", "1a", 0, 0, 0]], "relaxed_in": "r²SCAN", "starting_structure": "a guess, made by putting other elements into another crystal's structure, and relaxing or resizing it with learned potentials"}, "values": {"mean_charges_e": {"Nb": 0.91, "Ge": -1.24, "N": -1.71}, "charges_of_unlike_sites_e": {"Nb1": 0.82, "Nb2": 0.75, "Nb3": 1.0}, "mean_basin_volumes_Å3": {"Nb": 14.9, "Ge": 18.4, "N": 10.5}}, "ground_state": {"method": "r²SCAN", "program": "our DFT code", "energy_above_hull_meV_per_atom": 0, "magnetic_order": "none"}, "run_times": {"this_property": ["Our DFT code, r²SCAN single point with Bader charges (17 atoms, 490 k-points): 23 s on 16 vCPUs (AMD EPYC)."]}}